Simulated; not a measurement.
{"property": "wetting of a surface by a metal: the energies of its first pseudomorphic layers", "metal": "Zn", "substrate": "Rh(100)", "series": ["Whole layers on Rh(100), by the metal", "Whole layers of Zn, by the substrate"], "slab": "The slab was cut from the bulk crystal, and its lowest 2 atoms are held. Its cell has 9 atoms.", "method": "Plane-wave PAW DFT, with a dipole correction, a 18×18 k-mesh shifted off Γ and 0.15 eV of Gaussian smearing, from which the energies are extrapolated to none. r²SCAN+rVV10 (cutoff 450 eV) chose the structures. PBEsol (420 eV), rev-vdW-DF2 (420 eV) and RPBE (420 eV) relaxed those again wherever they give a value, with no wider search. Each of these has its own lattice constant. In the DFT code each final energy had a search for lower electronic states with collinear spins, which doesn't try every magnetic order. There is no spin–orbit, zero-point or thermal term, and no vibrations were calculated. The free atom is in each method's lowest state, which needn't be the real atom's.", "search": "Each layer has one atom in the face's smallest cell. It was relaxed from each deep hollow of the best stack so far. Each method then relaxed the best again from a shifted start with no symmetry, while the other places may be saddles. The buried layer began as the first, with its atom and the substrate's top one swapped. The face's smallest cell allows nothing with a longer period, such as a slightly denser or looser layer, a dislocation, a ripple, or an alloy or antiferromagnetic order within a layer, any of which could lie lower. The clean face is unreconstructed too, which favours wetting where the real one reconstructs.", "definitions": "A layer's energy is the best stack's with it less the best without it, for each atom, over the unstrained bulk metal. If the first is negative, a whole layer is lower than large islands on this bare surface, so the metal wets it in equilibrium. If it's positive, this pseudomorphic layer alone doesn't wet.", "known_errors": "This method missed our own mark against measurements. In r²SCAN+rVV10 the first layer's sign gave the observed growth in 29 of 35 pairs, and wrongly said 'wets' in 1 and 'does not wet' in 5, while guessing that metals alone are wetted gets 29. Most of the latter misses are cobalt's. Real growth needn't be in equilibrium, and no nitride or carbide was among those pairs. On twelve of their own faces, metals' layers, which should be zero, were within 0.04 eV of it (about 1% of their cohesive energies). The smallest cell can hold a layer that isn't stable. Growing a stack layer by layer can miss a lower one. ", "layers'_energies_over_the_bulk_metal_eV": {"layer 1": {"r²SCAN+rVV10": -1.13, "PBEsol": -1.09, "rev-vdW-DF2": -1.07, "RPBE": -0.97}, "layer 2": {"r²SCAN+rVV10": 0.07, "PBEsol": 0.07, "rev-vdW-DF2": 0.03, "RPBE": 0.04}, "layer 3": {"r²SCAN+rVV10": 0.05, "PBEsol": 0.04, "rev-vdW-DF2": 0.03, "RPBE": 0.02}}, "agreement_on_the_sign": {"layer 1": "all 4 methods agree", "layer 2": "too close to tell, as a value is within 0.04 eV of zero", "layer 3": "too close to tell, as a value is within 0.04 eV of zero"}, "first_layer's_change_of_the_surface_energy_J_per_m2": {"r²SCAN+rVV10": -2.53, "PBEsol": -2.44, "rev-vdW-DF2": -2.37, "RPBE": -2.1}, "first_layer's_binding_against_free_atoms_eV": {"r²SCAN+rVV10": 2.82, "PBEsol": 2.67, "rev-vdW-DF2": 2.18, "RPBE": 1.71}, "first_layer_buried_under_the_substrate's_top_layer_over_lying_on_it_eV": {"r²SCAN+rVV10": 0.55, "PBEsol": 0.66, "rev-vdW-DF2": 0.63, "RPBE": 0.52}, "free_atom's_unpaired_electrons": {"r²SCAN+rVV10": 0.0, "PBEsol": 0.0, "rev-vdW-DF2": 0.0, "RPBE": 0.0}, "bulk_metal_cohesive_energy_eV": {"r²SCAN+rVV10": 1.69, "PBEsol": 1.58, "rev-vdW-DF2": 1.1, "RPBE": 0.74}, "in_r²SCAN+rVV10": {"surface_cell_ang": [[2.679, 0.0], [0.0, 2.679]], "bulk_metal": "hcp, with a = 2.594 Å and c = 4.880 Å", "principal_strains_of_the_layers_percent": {"against fcc (100) at the same volume per atom": [-1.5, -1.5]}, "clean_slab": {"work_function_eV": 5.19}, "with 1 layer": {"neighbours_beneath_from_the_first_layer_up": ["4 Rh at 2.57 Å, and straight above Rh at a depth of 3.63 Å"], "bader_charges_from_the_first_layer_up_e": [0.23], "Hirshfeld_moments_from_the_first_layer_up_muB": [0.0], "work_function_eV": 4.06, "atoms_ang": ["Rh 0.000 0.000 2.000", "Rh 1.339 1.339 3.894", "Rh 0.000 0.000 5.780", "Rh 1.339 1.339 7.686", "Rh 0.000 0.000 9.574", "Rh 1.339 1.339 11.465", "Rh 0.000 0.000 13.373", "Rh 1.339 1.339 15.258", "Rh 0.000 0.000 17.147", "Zn 1.339 1.339 18.885"]}, "with 2 layers": {"neighbours_beneath_from_the_first_layer_up": ["4 Rh at 2.60 Å, and straight above Rh at a depth of 3.67 Å", "4 Zn at 2.75 Å, and straight above Rh at a depth of 3.78 Å"], "bader_charges_from_the_first_layer_up_e": [0.23, -0.01], "Hirshfeld_moments_from_the_first_layer_up_muB": [0.0, 0.0], "work_function_eV": 4.43, "atoms_ang": ["Rh 0.000 0.000 2.000", "Rh 1.339 1.339 3.894", "Rh 0.000 0.000 5.779", "Rh 1.339 1.339 7.685", "Rh 0.000 0.000 9.572", "Rh 1.339 1.339 11.464", "Rh 0.000 0.000 13.367", "Rh 1.339 1.339 15.256", "Rh 0.000 0.000 17.138", "Zn 1.339 1.339 18.923", "Zn 2.678 2.678 20.916"]}, "with 3 layers": {"neighbours_beneath_from_the_first_layer_up": ["4 Rh at 2.62 Å, and straight above Rh at a depth of 3.68 Å", "4 Zn at 2.73 Å, and straight above Rh at a depth of 3.77 Å", "4 Zn at 2.74 Å, and straight above Zn at a depth of 3.95 Å"], "bader_charges_from_the_first_layer_up_e": [0.23, -0.02, 0.0], "Hirshfeld_moments_from_the_first_layer_up_muB": [0.0, 0.0, 0.0], "work_function_eV": 4.59, "atoms_ang": ["Rh 0.000 0.000 2.000", "Rh 1.339 1.339 3.894", "Rh 0.000 0.000 5.782", "Rh 1.340 1.340 7.689", "Rh 0.001 0.001 9.577", "Rh 1.340 1.340 11.469", "Rh 0.001 0.001 13.374", "Rh 1.340 1.340 15.264", "Rh 0.001 0.001 17.139", "Zn 1.340 1.340 18.943", "Zn 2.679 2.679 20.908", "Zn 4.018 4.018 22.890"]}, "with the buried layer": {"top_atoms_ang": ["Rh 0.000 0.000 13.369", "Rh 1.339 1.339 15.233", "Zn 0.000 0.000 17.098", "Rh 1.339 1.339 18.916"]}}, "run_times": ["r²SCAN+rVV10 relaxation of a bulk metal in the DFT code, 2 runs (1 to 2 atoms): 9 to 10 s each on 8 vCPUs (AMD EPYC).", "r²SCAN+rVV10 relaxation of a clean slab (9 atoms): 173 s on 16 vCPUs (AMD EPYC).", "r²SCAN+rVV10 relaxation of whole layers, with the search for lower states, in the DFT code, 7 runs (10 to 12 atoms): 139 to 455 s each on 8 vCPUs (AMD EPYC).", "r²SCAN+rVV10 relaxation of whole layers from a shifted start, with no symmetry, in the DFT code, 8 runs (10 to 12 atoms): 82 to 188 s each on 8 vCPUs (AMD EPYC).", "PBEsol relaxation of a bulk metal in the DFT code, 2 runs (1 to 2 atoms): 8 s each on 8 vCPUs (AMD EPYC).", "PBEsol relaxation of a clean slab (9 atoms): 12 s on 16 vCPUs (AMD EPYC).", "PBEsol relaxation of whole layers, with the search for lower states, in the DFT code, 4 runs (10 to 12 atoms): 51 to 123 s each on 8 vCPUs (AMD EPYC).", "PBEsol relaxation of whole layers from a shifted start, with no symmetry, in the DFT code, 4 runs (10 to 12 atoms): 40 to 99 s each on 8 vCPUs (AMD EPYC).", "rev-vdW-DF2 relaxation of a bulk metal in the DFT code, 2 runs (1 to 2 atoms): 8 to 12 s each on 8 vCPUs (AMD EPYC).", "rev-vdW-DF2 relaxation of a clean slab (9 atoms): 9 s on 16 vCPUs (AMD EPYC).", "rev-vdW-DF2 relaxation of whole layers, with the search for lower states, in the DFT code, 4 runs (10 to 12 atoms): 71 to 131 s each on 8 vCPUs (AMD EPYC).", "rev-vdW-DF2 relaxation of whole layers from a shifted start, with no symmetry, in the DFT code, 4 runs (10 to 12 atoms): 51 to 156 s each on 8 vCPUs (AMD EPYC).", "RPBE relaxation of a bulk metal in the DFT code, 2 runs (1 to 2 atoms): 8 s each on 8 vCPUs (AMD EPYC).", "RPBE relaxation of a clean slab (9 atoms): 9 s on 16 vCPUs (AMD EPYC).", "RPBE relaxation of whole layers, with the search for lower states, in the DFT code, 4 runs (10 to 12 atoms): 78 to 125 s each on 8 vCPUs (AMD EPYC).", "RPBE relaxation of whole layers from a shifted start, with no symmetry, in the DFT code, 4 runs (10 to 12 atoms): 49 to 90 s each on 8 vCPUs (AMD EPYC).", "r²SCAN+rVV10 single point of a clean slab, with the search for lower states, in the DFT code (9 atoms): 136 s on 16 vCPUs (AMD EPYC).", "r²SCAN+rVV10 states of a free atom in the DFT code (1 atoms): 23 s on 8 vCPUs (AMD EPYC).", "PBEsol single point of a clean slab, with the search for lower states, in the DFT code (9 atoms): 62 s on 16 vCPUs (AMD EPYC).", "PBEsol states of a free atom in the DFT code (1 atoms): 11 s on 8 vCPUs (AMD EPYC).", "rev-vdW-DF2 single point of a clean slab, with the search for lower states, in the DFT code (9 atoms): 45 s on 16 vCPUs (AMD EPYC).", "rev-vdW-DF2 states of a free atom in the DFT code (1 atoms): 14 s on 8 vCPUs (AMD EPYC).", "RPBE single point of a clean slab, with the search for lower states, in the DFT code (9 atoms): 43 s on 16 vCPUs (AMD EPYC).", "RPBE states of a free atom in the DFT code (1 atoms): 7 s on 8 vCPUs (AMD EPYC)."]}